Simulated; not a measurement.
{"formula": "NaY(SO4)2", "space_group": "P2_1/m", "property": "Bader charges", "method": {"name": "r²SCAN, with Bader's analysis of the density", "program": "our DFT code", "known_error": "In our tests on over 100 crystals, our DFT code's and VASP's mean charges of an element differed by 0.01 e in the median, and by about 0.3 e at most, in perchlorates, where our DFT code's match a calculation with all the electrons."}, "notes": ["A Bader charge is not an oxidation state: in a salt it's usually smaller, and in an alloy it also counts how the atoms share the space.", "Our own script averages the atoms' charges, and gives any maximum of the density on a bond between two like atoms of a non-metal or metalloid to those atoms.", "The remaining notes are on the crystal's structure and ground state.", "The gap in r²SCAN is typically 20 to 30% too narrow, by our tests."], "structure": {"cell": {"a": 4.671, "b": 6.898, "c": 9.527, "beta": 97.32}, "sites": [["Na", "2e", 0.1348, 0.25, 0.3457], ["Y", "2e", 0.1516, 0.25, 0.8188], ["S", "2e", 0.6398, 0.25, 0.0719], ["S", "2e", 0.6658, 0.25, 0.5867], ["O", "2e", 0.322, 0.25, 0.0651], ["O", "2e", 0.3616, 0.25, 0.6171], ["O", "2e", 0.6707, 0.25, 0.435], ["O", "2e", 0.7, 0.25, 0.9209], ["O", "4f", 0.1801, 0.5802, 0.3418], ["O", "4f", 0.2334, 0.5773, 0.8544]], "relaxed_in": "r²SCAN", "starting_structure": "a guess, made by putting other elements into another crystal's structure, and relaxing or resizing it with learned potentials"}, "values": {"mean_charges_e": {"Na": 0.91, "Y": 2.37, "S": 4.1, "O": -1.44}, "mean_basin_volumes_Å3": {"Na": 8.7, "Y": 12.3, "S": 3.4, "O": 15.6}}, "ground_state": {"method": "r²SCAN", "program": "our DFT code", "energy_above_hull_meV_per_atom": 0, "magnetic_order": "none"}, "run_times": {"this_property": ["Our DFT code, r²SCAN single point with Bader charges (24 atoms, 126 k-points): 18 s on 16 vCPUs (Intel Xeon)."]}}